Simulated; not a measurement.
{"property": "binding of a point defect to a dislocation", "host": "Pt", "host_structure": "fcc", "dislocation": "1/2⟨110⟩ edge dislocation", "burgers_vector": "1/2⟨110⟩, 2.77 Å long", "line": "⟨112⟩", "glide_plane": "{111}", "defect": "Ga in place of Pt", "series": ["Substitutes for Pt, and its vacancy, at the 1/2⟨110⟩ edge dislocation in Pt, by defect", "Ga in place of Pt at the dislocations of Pt, by dislocation", "Substitutional Ga at the 1/2⟨110⟩ edge dislocation in fcc elements, by host"], "definition": "The defect's energy in the perfect crystal less that at its best place found at the core, each over the same cell without it, so that a positive value means attraction. The defect is defined by the atoms added and removed, and may take any shape.", "cell": "A periodic cell of 744 atoms, 9.6 Å long along the line, has two straight dislocations of opposite sign. Each lies 25 Å from the nearest other, and the cell was strained to cancel its mean normal stresses across the line, which leaves shear stresses of up to 0.5 GPa. Like dislocations repeat every 43 Å on a glide plane, which makes a split or spread core narrower than a lone one. One dislocation takes the defect.", "method": "Plane-wave PAW DFT in our DFT code, at 0 K, with no vibrations or spin–orbit coupling. Every run has a cutoff of 330 eV (the middle of its fade, and below the program's default for many elements), with our DFT code's larger frozen core for Pt, and Gaussian smearing of 0.25 eV. PBEsol relaxed the structures, at its own lattice. The values in r²SCAN and RPBE are single points on those, scaled to each one's own volume. Each supercell's energy follows our DFT code's search for lower electronic states, magnetic ones included. The reference is a perfect supercell of 288 atoms with the same length along the line. Forces are under 0.02 eV/Å, with the atoms over 11 Å across the line from the defect held, on a 1×1×2 k-mesh that is shifted by a quarter step. Half-shifted meshes of 2×2×7 and 3×3×7 in the two cells, run from the same moments with no new search, change PBEsol's binding by -0.01 eV, which is added to each method's value. They also decide between places within 0.08 eV.", "search": "At the core the learned potential PET-MAD made 47 relaxations, from unlike sites and from random leaps. DFT relaxed 5 structures: the lowest of those and some sites picked for their strain or bonding. The perfect crystal was searched likewise, with 1 in DFT.", "known_errors": "This kind of calculation narrowly missed its check against measurements. r²SCAN gave 9 of 13 bindings within a factor of 1.5 (median error 18%), while H in Al, N in Fe, O in Ta and Ag in Al were 36 to 70% too weak. Differences between like cases had 13 of 16 signs right, but a median error of 53%, where 50% was allowed. That covers only the hosts Al, Fe, Ni, Cu, Ag, Ta and W. In a test with embedded-atom potentials, this cell bound a vacancy 16% more strongly in Al and 26% more strongly in Cu than a cell over twice as wide. In 5 DFT repeats, a line at least half as long again changed the binding by 0.015 eV (3%) on average. In 11 random cases, a search twice as wide and from another seed changed none by over 0.03 eV (3%). On nine bindings in Al, Cu, Mo and W, eight of them in smaller cells, r²SCAN in VASP differed by 0.012 eV (2%) on average, and by at most 0.035 eV (9%). On 27 in Al, Nb and Ta it differed by 0.029 eV (4%) on average, and most for Fe, whose moments differed too: by 0.12 eV (14%) in Ta, and by 0.23 eV in Nb, where our DFT code found no binding. In 58 tests of r²SCAN, PBEsol and RPBE on small cells, these settings gave forces within 0.5% of those at 600 eV with the default cores.", "binding_energy_eV": {"PBEsol": 0.24, "r²SCAN": 0.28, "RPBE": 0.26}, "agreement": "All find attraction. They span 0.04 eV, or 15% of their mean size.", "by_place": {"about": "PBEsol's binding at each unlike place that it relaxed, on the relaxations' mesh, plus the finer meshes' change of the best place's binding. So the other rows can be 0.1 eV off.", "columns": ["x from the core's middle (Å)", "y", "the clean site's volume (% over the crystal's)", "nearest atoms", "binding (eV)"], "rows": [[-0.5, 1.4, 8.3, "8 Pt at 2.49–2.80 Å", 0.24], [-0.4, -0.9, -1.0, "12 Pt at 2.51–3.09 Å", 0.13], [-3.1, -1.0, -1.6, "11 Pt at 2.53–2.85 Å", 0.08], [3.5, -1.0, -1.5, "11 Pt at 2.54–2.83 Å", 0.06], [7.8, -12.2, -0.1, "12 Pt at 2.73–2.77 Å", 0.0, "between the dislocations"]]}, "structures_in_PBEsol": {"about": "Of the main states. Atoms are given in Å from the guest, with z along the line, and at the core y normal to {111}. The crystal's nearest neighbours are 2.77 Å apart. A Löwdin charge depends on its basis, and suits only a comparison of the two places.", "clean_core": {"atoms_unlike_the_crystal's_by_common_neighbour_analysis_in_4.80_ang_of_line": {"hcp": 6, "other": 8}}, "at_the_core": {"ang_from_the_core's_middle": 1.4, "side": "away from the extra half-plane (stretched)", "clean_site's_Voronoi_volume_percent_over_the_crystal's": 8.3, "nearest_atoms": "8 Pt at 2.49–2.80 Å", "ang_off_its_site": 0.19, "host_atoms_that_moved_over_0.3_bonds": 0, "Lowdin_charge_e": -0.66, "moment_added_to_the_cell_muB": 0.0, "atoms": ["Ga 0.00 0.00 0.00", "Pt 0.04 -1.97 -1.53", "Pt 1.51 2.02 0.40", "Pt -1.51 2.04 0.37", "Pt -1.65 -0.02 2.15", "Pt 1.58 -0.03 2.22", "Pt -1.26 -2.30 0.87", "Pt 0.00 1.93 -1.98", "Pt 1.34 -2.30 0.86", "Pt 1.74 -0.04 -2.73", "Pt 3.22 -0.01 -0.36", "Pt -1.75 -0.03 -2.75", "Pt -3.24 0.02 -0.41", "Pt -0.02 2.07 2.84", "Pt -2.55 -2.32 -1.47", "Pt 2.62 -2.35 -1.50", "Pt 0.04 -2.31 3.24"]}, "in_the_perfect_crystal": {"nearest_atoms": "12 Pt at 2.74–2.75 Å", "ang_off_its_site": 0.0, "host_atoms_that_moved_over_0.3_bonds": 0, "Lowdin_charge_e": -0.71, "moment_added_to_the_cell_muB": 0.0, "atoms": ["Ga 0.00 0.00 0.00", "Pt 2.74 0.00 0.00", "Pt -2.74 0.00 0.00", "Pt 0.00 2.24 -1.58", "Pt 0.00 -2.24 1.58", "Pt 1.37 -2.24 -0.79", "Pt -1.37 2.24 0.79", "Pt -1.37 -2.24 -0.79", "Pt 1.37 2.24 0.79", "Pt -1.37 0.00 2.38", "Pt 1.37 0.00 -2.38", "Pt -1.37 0.00 -2.38", "Pt 1.37 0.00 2.38", "Pt -2.77 2.26 -1.60", "Pt 2.77 2.26 -1.60", "Pt -2.77 -2.26 1.60", "Pt 2.77 -2.26 1.60", "Pt 0.00 2.26 3.21", "Pt 0.00 -2.26 -3.21"]}}, "run_times": ["PBEsol relaxation of the host alone in the dipole's cell, with a search for lower electronic states, in our DFT code (744 atoms): 290 s on one H100.", "a search of a defect's sites and shapes, with the learned potential PET-MAD, 2 runs (288 to 744 atoms): 191 to 379 s each on 16 vCPUs (AMD EPYC 9755).", "PBEsol relaxation of the defect in the dipole's cell, with a search for lower electronic states, in our DFT code, 5 runs (744 atoms): 231 to 237 s each on one H100.", "PBEsol single point of the host alone in the dipole's cell, on a finer mesh, in our DFT code (744 atoms): 273 s on one H100.", "PBEsol single point of the defect in the dipole's cell, on a finer mesh, in our DFT code (744 atoms): 168 s on one H100.", "r²SCAN single point of the defect in the dipole's cell, with a search for lower electronic states, in our DFT code (744 atoms): 425 s on one H100.", "r²SCAN single point of the host alone in the dipole's cell, with a search for lower electronic states, in our DFT code (744 atoms): 395 s on one H100.", "RPBE single point of the defect in the dipole's cell, with a search for lower electronic states, in our DFT code (744 atoms): 213 s on one H100.", "RPBE single point of the host alone in the dipole's cell, with a search for lower electronic states, in our DFT code (744 atoms): 213 s on one H100.", "PBEsol relaxation of the host alone in the perfect supercell, with a search for lower electronic states, in our DFT code (288 atoms): 32 s on one H100.", "PBEsol relaxation of the defect in the perfect supercell, with a search for lower electronic states, in our DFT code (288 atoms): 37 s on one H100.", "PBEsol single point of the host alone in the perfect supercell, on a finer mesh, in our DFT code (288 atoms): 36 s on one H100.", "PBEsol single point of the defect in the perfect supercell, on a finer mesh, in our DFT code (288 atoms): 33 s on one H100.", "r²SCAN single point of the defect in the perfect supercell, with a search for lower electronic states, in our DFT code (288 atoms): 55 s on one H100.", "r²SCAN single point of the host alone in the perfect supercell, with a search for lower electronic states, in our DFT code (288 atoms): 52 s on one H100.", "RPBE single point of the defect in the perfect supercell, with a search for lower electronic states, in our DFT code (288 atoms): 33 s on one H100.", "RPBE single point of the host alone in the perfect supercell, with a search for lower electronic states, in our DFT code (288 atoms): 32 s on one H100."]}